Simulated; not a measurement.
{"film": "amorphous In–Zn oxide (In:Zn = 5:1)", "defect": "an added N₂ molecule", "series": "N₂ molecules in amorphous In–Zn oxide (In:Zn = 5:1), from site to site", "method": "Plane-wave PAW DFT in our DFT code, at the one k-point (¼, ¼, ¼) and at the film's own fixed lattice. r²SCAN found the structures, with the middle of a smooth cutoff at 330 eV in the searches and then at 540 eV. HSE06, DD-PBE0 and HISS are single points at those structures, at 510 eV. DD-PBE0 has 1/ε∞ = 0.244 of exact exchange, by the film's calculated ε∞, and HISS is a double range-separated hybrid. An even number of electrons was relaxed without spin, and then tested for a lower magnetic state in r²SCAN, but not in the hybrids. \"HSE06, relaxed\" is no single point, but has each structure converged again in HSE06. At each charge DFT relaxed starting structures about the site. Where a first round of those gave a form of the wanted sort, with an even number of electrons, a learned potential proposed more. The lowest form of that sort was taken, which needn't be the lowest in the cell. Where hops were searched, it then settled, step by step, into any lower minimum that it reaches with its charge kept, either over less than 0.2 eV or, if that minimum is no hop away, by a way no higher than its lowest hop. The film wasn't annealed about it. Only whole, neutral N₂ was searched. The first starts lay within about 3.5 Å of the chosen O, and were followed wherever they relaxed to. No dispersion correction was added, which would lower a molecule's energy in the film. Its turning and rattling are treated as harmonic vibrations, which is crude in a wide void. A hop moves the defect by over 1.5 Å, or changes which anions are bonded to each other. It keeps its charge all the way, and in r²SCAN has a barrier back of at least 0.15 eV. Ways on which the charge leaves for a band weren't aimed at, and don't count. A hop may only cross the void that it's in, and leaving that can take several times as much, so the lowest doesn't show how mobile it is. It starts beside its cell's widest void, so the barriers to leaving that are probably higher than those between narrower places. A hop's barrier is r²SCAN's highest saddle over the start, with no zero-point energy or correction for images. Where it has several, those within 0.1 eV of that one were tested too, and some lower ones, as where its prefactor is large. Its rate adds the waiting time over any of them that lengthens the wait by a quarter or more in some method. An untested one may still be the slowest. A rate is along that one way, and counts no time in any minimum but the start. A hop's end may fall further. A single hop may be undone, so these aren't the activation energies of diffusion. Climbing-image nudged elastic bands (NEBs) ran towards the likeliest neighbouring minima. A saddle was sought at each hump, and any that converged was relaxed down both sides, until saddles, or NEBs with no hump, joined the two ends, or a few rounds had run. The lowest hops found are given, with each sort of end in turn. Rates are from harmonic transition-state theory with quantum modes and no thermal expansion, times Skodje and Truhlar's tunnelling factor for a parabolic barrier. A prefactor is one saddle's rate divided by exp(−barrier/kT), so it includes the zero-point energy, which the barrier leaves out. Every method's rate has r²SCAN's prefactor, in which any other mode within 15 cm⁻¹ of zero counts as 15. The modes are the whole cell's, at the lower cutoff. Structures and charges are r²SCAN's. A way that was still unjoined after a few rounds of NEBs was dropped, unless those put it under every joined hop, in which case more were run. In, Ga and Zn count as bonded to O, F or N within 2.65, 2.35 and 2.5 Å, and to Cl within 0.35 more. Two anions are bonded within 2.1 Å, or 2.3 with Cl. A metal's count of O leaves out an added O₂. Its bond to O is broken or made if it passes that length by 0.15 Å on both sides.", "film's_making": "The film is modelled by 7 cubic, periodic and stoichiometric cells of 174 atoms, with no surface and no hydrogen of their own. A learned potential cooled each from a melt, at 30 K/ps from 1,900 to 700 K, at no pressure. Most compositions were cooled more slowly, but those like this one then tend to crystallise. 1 more of this film's cells was dropped for beginning to crystallise. r²SCAN relaxed the cells to zero pressure, though a cube keeps a shear stress of about 1 GPa, and aged them: it put a vacancy (neutral, and +2) or a proton at each O, or a hydride beside each metal atom, relaxed, undid that and relaxed again, and kept any form that was over 0.04 eV lower with no O–O or metal–metal bond. A wider search can still find lower ones. A sputtered or ALD film isn't made so, and its structure may differ.", "known_errors": "At 14 sites of seven such defects in two compositions, r²SCAN's search was repeated with about twice the starts and paths. Two, of F and Cl in an O's place, found lower starts and hadn't ended. Of the others' 14 lowest barriers, eight stayed within 0.05 eV, and six fell, by 3 to 23%, so a lower hop is often missed. Converged again in cells four times as large, in r²SCAN at the lower cutoff, 13 barriers moved by 0.06 eV (root mean square; 4% of their mean), and one of them by about 20%. Another, which moves 26 atoms, didn't converge there. At the same structures, 94 r²SCAN barriers, none of them O₂'s, differed in VASP by 0.05 eV (root mean square; 4% of their mean), and the oxide ion's by 9%. Against the RPA at the same structures, 131 barriers of F, Cl, N₂ and the oxide ion differed by 8% in r²SCAN, 4% in HSE06, 5% in DD-PBE0 and 14% in HISS (root mean squares, over their mean of 1.3 eV). These defects' prefactors weren't tested, and nor was the harmonic approximation.", "lab_check": "We know of no measured barrier or rate that is surely this defect's, so these values are unchecked.", "cell": {"atoms": "In60 Zn12 O102", "side_Å": 13.25, "film's_density_g/cm³": 6.63}, "site": "cell 4, site 98, an O that was chosen beside its cell's widest void", "charges": [{"charge": "0", "start": {"it_is": "an N₂ molecule", "bonds": ["N–N at 1.097 Å"], "its_anions": [{"atom": "N", "its_metals_(and_how_many_O_each_has)": "none", "Bader_charge_e": -0.02}, {"atom": "N", "its_metals_(and_how_many_O_each_has)": "In at 2.61 Å (5 O)", "Bader_charge_e": -0.1}]}, "search": "12 relaxations at neighbouring places, 17 NEBs and 15 saddles, some of which may be the same", "hops": [{"hop": "N₂ moves to another place", "its_move_Å": 5.47, "saddles_on_the_way": 6, "film's_change": {"furthest_move": "N by 6.20 Å", "move_over_0.5_Å": "2 N and 2 O", "bonds_broken": "1 In–O and 1 Zn–O", "bonds_made": "1 In–O"}, "saddle": {"its_unstable_mode_moves_most": "N", "bonds": ["N–N at 1.103 Å"], "its_anions": [{"atom": "N", "its_metals_(and_how_many_O_each_has)": "Zn at 2.35 Å (4 O)", "Bader_charge_e": -0.1}, {"atom": "N", "its_metals_(and_how_many_O_each_has)": "In at 2.48 Å (5 O)", "Bader_charge_e": -0.07}], "atoms_within_3.5_Å_of_the_moving_N_xyz": "N 0.00 0.00 0.00; N 1.09 -0.09 -0.15; Zn -1.64 -0.47 -1.61; O -1.77 1.38 -1.09; O -1.52 -1.95 -0.37; Zn -0.25 2.45 -0.84; O 0.79 -1.17 2.25; O 1.18 2.35 0.43; In -0.12 -2.51 1.02; In 1.90 0.71 2.06; O -0.27 -0.39 -3.01; O 2.17 -1.87 -1.32; In 1.83 -0.51 -2.94", "imaginary_wavenumber_cm⁻¹": 120}, "end": {"it_is": "an N₂ molecule", "bonds": ["N–N at 1.097 Å"], "its_anions": [{"atom": "N", "its_metals_(and_how_many_O_each_has)": "In at 2.60 Å (5 O)", "Bader_charge_e": -0.05}, {"atom": "N", "its_metals_(and_how_many_O_each_has)": "In at 2.65 Å (5 O)", "Bader_charge_e": -0.05}]}, "end_over_the_start_eV": {"r²SCAN": 0.25, "HSE06": 0.22, "DD-PBE0": 0.22, "HISS": 0.16, "HSE06, relaxed": 0.25}, "barrier_eV": {"r²SCAN": 2.01, "HSE06": 1.98, "DD-PBE0": 1.99, "HISS": 1.93, "HSE06, relaxed": 2.0}, "barrier's_range_across_methods": {"eV": 0.09, "percent_of_their_mean": 4}, "zero-point_change_eV": 0.04, "other_saddles_that_slow_it": [{"over_r²SCAN's_highest_eV": {"r²SCAN": -0.16, "HSE06": -0.08, "DD-PBE0": -0.09, "HISS": 0.0}, "imaginary_wavenumber_cm⁻¹": 76, "zero-point_change_eV": 0.0, "prefactor_THz": {"100 °C": 0.95, "250 °C": 0.96, "400 °C": 0.96}}], "rates": {"100 °C": {"prefactor_THz": 0.52, "log10_of_the_rate_per_second": {"r²SCAN": -15.5, "HSE06": -15.1, "DD-PBE0": -15.2, "HISS": -14.5, "HSE06, relaxed": -15.4}, "range_in_decades": 1.0}, "250 °C": {"prefactor_THz": 0.6, "log10_of_the_rate_per_second": {"r²SCAN": -7.6, "HSE06": -7.4, "DD-PBE0": -7.4, "HISS": -7.0, "HSE06, relaxed": -7.6}, "range_in_decades": 0.6}, "400 °C": {"prefactor_THz": 0.64, "log10_of_the_rate_per_second": {"r²SCAN": -3.3, "HSE06": -3.1, "DD-PBE0": -3.1, "HISS": -2.8, "HSE06, relaxed": -3.3}, "range_in_decades": 0.4}}, "notes": ["Its rates count the other saddle given too, while the barrier and the prefactor beside them are those of r²SCAN's highest alone. A height over it is from single points at both saddles, as the search left them, with spin tested only at a narrow gap. Relaxed HSE06 takes HSE06's."]}], "barriers_of_the_other_hops_that_were_found,_in_r²SCAN_at_the_lower_cutoff_eV": [2.19, 2.69, 3.59]}], "note_on_the_runs": "A run of rough relaxations has up to four, with the time of all and the steps of the longest.", "run_times": ["rough r²SCAN relaxations of a search, in our DFT code, 3 runs (176 atoms): 1,019 to 2,851 s each on 4 vCPUs (AMD EPYC, Intel Xeon).", "rough r²SCAN bands, with their saddles and descents, in our DFT code, 17 runs (176 atoms): 271 to 8,816 s each on 4 vCPUs (AMD EPYC, AMD EPYC 9755, Intel Xeon).", "r²SCAN saddle search and single point, in our DFT code (176 atoms): 343 s on 8 vCPUs (AMD EPYC 9755).", "single points in HSE06, DD-PBE0, HISS, with the search for lower states, in our DFT code, 2 runs (176 atoms): 40 to 54 s each on one H100.", "HSE06 saddle search and single point, in our DFT code (176 atoms): 41 s on one H100.", "r²SCAN relaxation and single point, in our DFT code (176 atoms): 344 s on 8 vCPUs (AMD EPYC 9755).", "HSE06 relaxation and single point, in our DFT code (176 atoms): 24 s on one H100.", "the whole cell's rough r²SCAN force constants, by finite differences, in our DFT code, 4 runs (176 atoms): 220 to 265 s each on one H100.", "single points in r²SCAN, HSE06, DD-PBE0, HISS, with the search for lower states, in our DFT code, 3 runs (176 atoms): 43 to 66 s each on one H100."]}